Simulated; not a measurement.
{"formula": "Mg2VGa3", "space_group": "Cmcm", "property": "orbital make-up of the electronic states", "method": {"name": "r²SCAN, with Löwdin's projections of the states", "program": "our DFT code", "known_error": "In our tests on 61 crystals, our DFT code and VASP agreed within 0.05 eV on a centre and 1 point on a share nine times in ten, but another choice of orbitals often changes a share by 10 to 60% of itself, and typically moves a centre by 0.1 eV, or by 0.3 for an early metal's d and 0.7 for a metal's p."}, "notes": ["Our DFT code projects the states on free atoms' orbitals, made orthogonal by Löwdin's method, and our own script averages over energy, so counts and shares are approximate.", "A shell's centre is the mean energy of the middle 80% of its filled states, over all its element's atoms, and its marks are the means around their 10% and 90% points. Its count includes its share of the bonds, so a formally empty shell has one too.", "Energies are from the Fermi level, and states are counted down to −17 eV. A shell may have gaps between its marks, so its centre is a mean and needn't be a level. Weight in a distant band can pull a mark far out, and the centre too.", "Densities of states are of both spins, and are converged to about 5%, except beside narrow peaks and in dips. Those at the Fermi level are averaged over about 0.1 eV, so beside a steep edge they take in its tail.", "The rest of the states lies in shells that aren't named, such as most elements' outer s, or in no orbital, as between the atoms. Most metals' empty p shells aren't projected on, so their neighbours' counts and shares take in part of that weight.", "The remaining notes are on the crystal's structure and ground state.", "r²SCAN can give a metal moments that are too large, or that the real one lacks, and can choose the wrong order."], "structure": {"cell": {"a": 5.401, "b": 8.997, "c": 8.6}, "sites": [["Mg", "8f", 0, 0.323, 0.0684], ["V", "4c", 0, 0.8378, 0.25], ["Ga", "4a", 0, 0, 0], ["Ga", "8g", 0.2373, 0.5881, 0.25]], "relaxed_in": "r²SCAN", "starting_structure": "a guess, made by putting other elements into another crystal's structure, and relaxing or resizing it with learned potentials"}, "values": {"filled_shells": {"V 3d": {"electrons_per_atom": 4.1, "centre_eV": -1.26, "lower_mark_eV": -3.4, "upper_mark_eV": -0.4}, "Ga 4s": {"electrons_per_atom": 1.2, "centre_eV": -6.39, "lower_mark_eV": -9.8, "upper_mark_eV": -1.8}, "Ga 4p": {"electrons_per_atom": 2.7, "centre_eV": -3.37, "lower_mark_eV": -7.7, "upper_mark_eV": -0.8}}, "states_at_the_fermi_level_per_eV_per_atom": 0.38, "mean_states_per_eV_per_atom_in_ranges_from_the_fermi_level": {"−1.5 to 0 eV": 0.61, "−0.3 to 0 eV": 0.4, "0 to 0.3 eV": 0.36, "0 to 1.5 eV": 0.33}, "shares_at_the_fermi_level_percent": {"V 3d": 43, "Ga 4p": 37, "Ga 4s": 7, "the rest": 12}, "states_at_the_fermi_level_per_eV_per_atom_of_its_element": {"V 3d": 0.99, "Ga 4s": 0.055, "Ga 4p": 0.29}}, "ground_state": {"method": "r²SCAN", "program": "our DFT code", "energy_above_hull_meV_per_atom": 9, "magnetic_order": "antiferromagnetic"}, "notes_on_the_results": {"notes": ["Within 1.5 eV of the Fermi level the density of states, per eV and atom and averaged over about 0.1 eV, is highest (0.97) at −0.95 eV. It stays above half of that from −1.83 to −0.68 eV, which reaches beyond those 1.5 eV. Within 1.5 eV of the Fermi level it is lowest (0.21) at +0.95 eV."]}, "run_times": {"this_property": ["Our DFT code, r²SCAN single point with density of states (24 atoms, 112 k-points, 768-point k-mesh for the density of states, spin-polarised): 1.7 min on 16 vCPUs (AMD EPYC)."]}}